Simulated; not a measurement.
{"material": "amorphous Al₆₅Si₃₅ oxynitride with 24% N", "family": "silicate, aluminate and oxynitride glasses", "design": {"Al": 65, "Mg": 0, "Sr": 0, "La": 0, "Y": 0, "Sc": 0, "Ta": 0, "Ti": 0, "nitrogen": 24}, "nominal_atomic_percent": {"Al": 26.05, "Si": 14.03, "O": 45.55, "N": 14.38}, "method": "One small cell of this glass, which a learned potential quenched from the melt. r²SCAN in the DFT code relaxed the atoms without spin, in a cell whose volume the potential had set, and HSE06 was run on the result. A gap lies between a cell's highest filled and lowest empty levels at Γ, so tail and defect states count. The formation energy is from the elements' crystals and O₂ and N₂ molecules, with no correction. The quench is many orders of magnitude faster than any real melt's, and the glass has no hydrogen or pores, so a deposited film may be denser or lighter. This composition may crystallise, unmix or lose nitrogen when it is really melted.", "check_against_measurements": "None of these values has been checked against measurements.", "atoms_in_the_cell": {"Al": 22, "N": 12, "O": 37, "Si": 11}, "shows_crystalline_order": false, "formation_energy_ev_per_atom": -2.562, "r2scan_gap_ev": 3.707, "hse06_gap_ev": 4.637, "relaxation": {"converged": true, "steps": 6, "energy_change_ev": -0.075, "largest_force_left_ev_per_angstrom": 0.018}, "structure_from_the_learned_potential": {"cubic_cell_side_angstrom": 9.894, "positions_angstrom": {"Al": [[5.289, 4.568, 2.012], [2.804, 6.59, 1.133], [1.119, 0.277, 7.567], [3.341, 1.26, 5.831], [9.344, 3.107, 3.928], [8.062, 1.48, 8.686], [0.665, 2.147, 9.643], [7.406, 2.094, 1.474], [6.309, 2.406, 3.914], [5.863, 0.446, 6.197], [6.249, 7.773, 2.408], [2.625, 7.423, 8.297], [1.369, 1.059, 2.751], [7.994, 5.145, 2.078], [0.947, 9.017, 0.419], [0.672, 4.991, 9.673], [7.67, 4.288, 9.533], [0.819, 8.881, 5.054], [7.037, 5.968, 7.01], [6.037, 3.29, 7.177], [4.529, 4.431, 5.111], [8.317, 0.157, 3.628]], "N": [[7.753, 3.176, 7.838], [7.608, 8.963, 2.415], [8.661, 5.341, 6.308], [1.257, 2.935, 3.292], [8.044, 2.006, 3.31], [1.365, 5.329, 4.989], [0.103, 3.022, 5.674], [3.783, 3.28, 1.872], [3.197, 3.087, 5.483], [3.146, 0.635, 2.888], [6.834, 3.854, 1.266], [6.629, 5.697, 8.803]], "O": [[2.246, 1.689, 8.504], [3.928, 6.002, 4.753], [7.389, 9.699, 5.145], [9.13, 8.637, 0.113], [0.933, 0.838, 1.035], [9.018, 5.303, 0.589], [1.375, 3.567, 0.624], [2.302, 7.229, 6.624], [2.056, 8.112, 1.377], [5.561, 3.975, 3.752], [4.577, 6.016, 0.934], [0.225, 0.112, 3.768], [5.761, 4.815, 6.348], [7.218, 0.268, 7.5], [6.372, 7.964, 0.47], [5.711, 1.511, 2.46], [4.207, 1.07, 0.284], [6.63, 6.106, 2.557], [9.746, 1.145, 8.366], [1.681, 8.889, 8.663], [4.358, 0.764, 7.33], [8.776, 2.556, 0.272], [7.204, 7.675, 6.717], [4.321, 7.403, 8.713], [4.809, 2.968, 8.386], [2.435, 8.158, 4.323], [9.627, 9.154, 6.558], [1.871, 0.31, 5.967], [4.477, 9.886, 5.037], [4.686, 8.176, 2.949], [6.006, 2.152, 5.684], [1.958, 6.167, 9.422], [7.259, 0.657, 0.248], [2.15, 5.401, 2.206], [8.952, 4.884, 3.597], [0.319, 4.021, 8.263], [9.728, 7.412, 4.644]], "Si": [[7.715, 9.022, 0.753], [8.012, 9.028, 6.546], [2.197, 3.801, 2.059], [4.169, 1.615, 1.855], [9.588, 5.839, 4.945], [1.634, 3.595, 5.029], [2.522, 6.602, 5.161], [3.893, 1.666, 8.687], [5.522, 6.707, 9.548], [3.71, 9.154, 3.715], [9.197, 3.843, 6.971]]}}, "structure_relaxed_by_dft": {"cubic_cell_side_angstrom": 9.894, "positions_angstrom": {"Al": [[5.278, 4.555, 1.994], [2.796, 6.594, 1.133], [1.119, 0.271, 7.568], [3.346, 1.266, 5.843], [9.347, 3.108, 3.913], [8.084, 1.494, 8.687], [0.678, 2.147, 9.657], [7.43, 2.116, 1.463], [6.307, 2.407, 3.914], [5.857, 0.429, 6.216], [6.266, 7.777, 2.403], [2.626, 7.423, 8.285], [1.361, 1.059, 2.766], [7.997, 5.157, 2.067], [0.942, 9.006, 0.418], [0.666, 5.009, 9.653], [7.656, 4.308, 9.525], [0.822, 8.868, 5.068], [7.031, 5.974, 7.009], [6.035, 3.292, 7.191], [4.534, 4.422, 5.114], [8.316, 0.159, 3.628]], "N": [[7.751, 3.183, 7.841], [7.635, 8.956, 2.409], [8.643, 5.343, 6.288], [1.252, 2.938, 3.281], [8.039, 2.004, 3.297], [1.363, 5.321, 4.984], [0.094, 3.031, 5.662], [3.77, 3.27, 1.87], [3.199, 3.088, 5.48], [3.134, 0.632, 2.903], [6.832, 3.859, 1.259], [6.623, 5.702, 8.795]], "O": [[2.268, 1.697, 8.507], [3.935, 6.001, 4.771], [7.394, 9.696, 5.148], [9.117, 8.64, 0.092], [0.933, 0.833, 1.047], [9.004, 5.311, 0.568], [1.369, 3.584, 0.615], [2.277, 7.225, 6.613], [2.056, 8.117, 1.381], [5.553, 3.973, 3.744], [4.573, 6.019, 0.926], [0.227, 0.106, 3.786], [5.758, 4.8, 6.351], [7.239, 0.27, 7.499], [6.368, 7.962, 0.478], [5.694, 1.501, 2.477], [4.198, 1.05, 0.305], [6.635, 6.11, 2.564], [9.768, 1.15, 8.379], [1.688, 8.894, 8.669], [4.352, 0.732, 7.34], [8.792, 2.559, 0.261], [7.173, 7.694, 6.721], [4.329, 7.412, 8.686], [4.856, 2.916, 8.42], [2.434, 8.147, 4.318], [9.633, 9.144, 6.575], [1.877, 0.304, 5.971], [4.481, 9.879, 5.043], [4.712, 8.193, 2.969], [6.0, 2.14, 5.692], [1.959, 6.185, 9.425], [7.265, 0.673, 0.245], [2.165, 5.406, 2.219], [8.958, 4.888, 3.586], [0.314, 4.062, 8.23], [9.702, 7.416, 4.655]], "Si": [[7.705, 9.028, 0.744], [8.02, 9.021, 6.543], [2.19, 3.812, 2.05], [4.16, 1.607, 1.87], [9.588, 5.835, 4.939], [1.634, 3.586, 5.029], [2.521, 6.59, 5.155], [3.907, 1.64, 8.704], [5.513, 6.71, 9.536], [3.711, 9.15, 3.719], [9.175, 3.854, 6.965]]}}, "run_times": ["a learned potential's quench at 7 K/ps in LAMMPS, 4 melts to a run, 4 runs (397 to 402 atoms): 3,487 to 3,598 s each on 4 vCPUs (Intel Xeon).", "a learned potential's quench of 6 small cells in LAMMPS (80 atoms): 215 s on 4 vCPUs (Intel Xeon).", "r²SCAN relaxation, 6 runs (80 to 82 atoms): 14 to 63 s each on 16 vCPUs (AMD EPYC, Intel Xeon).", "r²SCAN single point, 6 runs (80 to 82 atoms): 5 to 13 s each on 16 vCPUs (AMD EPYC).", "HSE06 single point, 6 runs (80 to 82 atoms): 12 to 33 s each on 16 vCPUs (AMD EPYC)."]}